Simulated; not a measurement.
{"material": "F-43m AlP(100) on P6₃mc ZnO(11-20)", "family": "junctions of semiconductors and insulators", "design": {"substrate": "ZnO", "film": "AlP", "fit": 1}, "method": "One abrupt interface between two stoichiometric slabs in vacuum, at 0 K, with the film strained to the substrate. Indices are on the axes of each space group's standard setting. Each crystal was relaxed beforehand in r²SCAN+rVV10 in VASP. The learned potential PET-MAD ranked its faces and endings, and with D3 chose the arrangement, and but for magnetic metals and some other magnets set the film's thinning and inner displacements and each slab's far face, which DFT holds as they are. r²SCAN+rVV10 in our DFT code (PAW, 480 eV, dipole correction) relaxed up to 6 Å on each side of the interface, and the same atoms of each slab alone, for up to three pairs of endings. The values are those of the pair with the highest work of separation less the cost of its two cuts, which is the potential's less what the bare slabs gain in DFT. Band edges are those of the unstrained bulk crystals in HSE06, plus any spin–orbit shift from r²SCAN in VASP, lined up by the atoms' potentials in each slab's middle, and followed to the interface along any field there.", "check_against_measurements": {"summary": "The valence offsets were compared with published measurements on 103 pairs, whatever face was measured, and the conduction offsets on 40, many of them derived from measured gaps. They were 0.91 and 0.93 eV off (root mean square). Half of the valence offsets were within 0.38 eV, but 19 missed by over 1 eV, and the worst by 3.9 eV. Sorted afterwards, those with a face that is said to be made neutral by a partly filled plane, or with a warning of a field, did no better than predicting no change, and those with a gap of over 6 eV were about 1.2 eV off. The work and the dipole are unchecked. About a fifth of the library was added after this comparison: most of its magnets, ordered alloys and semimetals, every crystal of over 24 atoms, and those with Pr, Nd or a noble gas.", "properties": {"valence offset": {"bar": "missed, with a mean error in a change of 0.92 eV, against a bar of 0.35 and 1.76 for predicting no change", "least_change_taken_as_resolved": "0.95 eV"}, "conduction offset": {"bar": "missed, with a mean error in a change of 0.70 eV, against a bar of 0.35 and 1.42 for predicting no change", "least_change_taken_as_resolved": "0.95 eV"}}}, "known_limit": "Our DFT code often warns that a k-mesh, which is shifted off Γ, lacks the crystal's symmetry. For 107 bulk crystals with that warning, the HSE06 gaps were within 0.1 eV of VASP's. Its effect on the slabs is untested.", "warnings": ["Nothing tests how far the two crystals would react in time, or whether this interface could be grown. Other faces, endings or oxygen contents can give very different values."], "caution": "Some of these results are doubtful; see the notes after them.", "substrate": {"formula": "ZnO", "space_group": "P6_3mc", "lattice_lengths_A": [3.232, 3.232, 5.202], "face": "(11-20)", "cells_in_the_ending": 1, "outer_planes_before_relaxing": "Zn₂O₂, Zn₂O₂ at 1.6 Å", "on_the_relaxed_bare_face": "each element's outermost atom lies at a depth of 0.0 Å for O and 0.2 Å for Zn", "hse06_gap_eV": 2.52, "r2scan_rvv10_gap_without_spin_orbit_coupling_eV": 1.19, "spin_orbit_coupling_included": true, "bare_ionisation_energy_eV": 7.15, "bare_electron_affinity_eV": 4.63}, "film": {"formula": "AlP", "space_group": "F-43m", "lattice_lengths_A": [5.464, 5.464, 5.464], "face": "(100)", "cells_in_the_ending": 2, "outer_planes_before_relaxing": "P, Al₂ at 1.4 Å, P₂ at 2.7 Å", "on_the_relaxed_bare_face": "each element's outermost atom lies at a depth of 0.0 Å for P and 1.7 Å for Al", "note": "The lattice lengths are the unstrained crystal's, and the bare levels the strained film's.", "hse06_gap_eV": 2.27, "r2scan_rvv10_gap_without_spin_orbit_coupling_eV": 1.86, "spin_orbit_coupling_included": false, "bare_ionisation_energy_eV": 7.38, "bare_electron_affinity_eV": 5.12}, "fit": "2 cells of AlP(100) on 1 of ZnO(11-20), with [001] along [0001], in 29.1 Å² and 84 atoms; the film is strained by +2.5% and −4.8% in the plane and +1.4% along its normal", "values": {"valence_offset_eV": 1.49, "conduction_offset_eV": 1.23, "work_of_separation_J_per_m2": 2.88, "shortest_distance_across_A": 1.79, "interface_dipole_eV": 1.72, "alignment": "staggered (type II), with the lower conduction edge in ZnO and the higher valence edge in AlP"}, "standard_errors": {"work_of_separation_J_per_m2": 0.17, "valence_offset_eV": 0.21, "conduction_offset_eV": 0.21, "interface_dipole_eV": 0.5, "shortest_distance_across_A": 0.01}, "definitions": {"valence_offset_eV": "The film's valence edge less the substrate's.", "conduction_offset_eV": "The film's conduction edge less the substrate's.", "work_of_separation_J_per_m2": "The energy to part the interface into two relaxed slabs, with the film still strained.", "shortest_distance_across_A": "The shortest distance between an atom of the substrate and one of the film.", "interface_dipole_eV": "How far joining raises the film's levels against the substrate's, from where a common vacuum level puts them.", "standard_errors": "Rough allowances for tied endings, a field in a slab, charge in r²SCAN's bands or a semimetal's gap on the k-mesh. They aren't statistical, and leave out the method's own error."}, "search": ["the learned potential PET-MAD, with D3's dispersion, relaxed 32 placings of 2 pairs of endings, and has a work of separation of 2.73 J/m² for this one", "ZnO ends, before relaxing and in one cell of its face, in Zn₂O₂, Zn₂O₂ at 1.6 Å", "AlP(100) is made neutral by a partly filled outer plane, and ends, before relaxing and in 2 cells of its face, in P, Al₂ at 1.4 Å, P₂ at 2.7 Å"], "other_endings": ["in the same DFT with AlP ending in Al, P₂ at 1.4 Å, Al₂ at 2.7 Å, which ranks 0.07 J/m² behind: valence offset +1.90 eV, conduction offset +1.65 eV, dipole +0.72 eV and work of separation 2.53 J/m², with a bare ionisation energy of 5.96 eV for AlP and Al–O nearest across (its joined cell's furthest atom, of Zn, moved 1.67 Å; less sure, for charge in r²SCAN's own bands, a rearranged joined cell and a rearranged bare slab)", "another pair of endings ties with the first, in this ranking or in the potential's alone, so its values could have come first"], "bonding": "shortest distance across 1.79 Å (Al–O, the film's atom first); contacts within 1.17 times their covalent radii and 0.7 Å of both atoms' shortest: Al–O 10.3 per nm² at 1.79–1.87 Å, P–Zn 10.3 per nm² at 2.32–2.42 Å", "structure": {"cell_A": [[5.202, 0.0, 0.0], [0.0, 5.598, 0.0], [0.0, 0.0, 56.0]], "symbols": "Zn Zn O O Zn Zn O O Zn Zn O O Zn Zn O O Zn Zn O O Zn Zn O O Zn Zn O O Zn Zn O O Zn Zn O O Zn Zn O O Zn Zn O O Zn Zn O O Zn Zn O O Zn Zn O O P Al Al P P Al Al P P Al Al P P Al Al P P Al Al P P Al Al P P Al Al P", "substrate_atoms": 56, "positions_from_the_learned_potential_A": [[5.06, 0.71, 7.64], [2.47, 4.9, 7.65], [3.24, 0.98, 7.4], [0.64, 4.63, 7.4], [5.2, 3.69, 8.97], [2.6, 1.91, 8.97], [3.23, 3.76, 9.02], [0.63, 1.84, 9.02], [5.19, 0.92, 10.65], [2.59, 4.68, 10.65], [3.22, 0.95, 10.62], [0.62, 4.65, 10.62], [0.0, 3.73, 12.24], [2.6, 1.87, 12.24], [3.23, 3.73, 12.24], [0.63, 1.87, 12.24], [0.0, 0.93, 13.86], [2.6, 4.66, 13.86], [3.23, 0.93, 13.86], [0.63, 4.66, 13.86], [0.0, 3.73, 15.47], [2.6, 1.87, 15.47], [3.23, 3.73, 15.47], [0.63, 1.87, 15.47], [0.0, 0.93, 17.09], [2.6, 4.66, 17.09], [3.23, 0.93, 17.09], [0.63, 4.66, 17.09], [0.0, 3.73, 18.7], [2.6, 1.87, 18.7], [3.23, 3.73, 18.7], [0.63, 1.87, 18.7], [0.0, 0.93, 20.32], [2.6, 4.66, 20.32], [3.23, 0.93, 20.32], [0.63, 4.66, 20.32], [0.0, 3.73, 21.94], [2.6, 1.87, 21.94], [3.23, 3.73, 21.94], [0.63, 1.87, 21.94], [0.01, 0.91, 23.53], [2.6, 4.67, 23.54], [3.24, 0.94, 23.55], [0.63, 4.65, 23.55], [5.17, 3.67, 25.09], [2.64, 1.9, 25.15], [3.19, 3.78, 25.22], [0.68, 1.84, 25.14], [0.15, 0.85, 26.73], [2.62, 4.7, 26.83], [3.39, 0.98, 26.71], [0.54, 4.55, 26.72], [0.48, 3.57, 28.41], [2.97, 1.35, 28.56], [4.28, 2.28, 29.77], [1.0, 1.67, 28.38], [4.54, 5.07, 48.6], [0.34, 0.49, 46.9], [3.6, 4.0, 46.9], [4.57, 2.25, 45.64], [1.96, 5.04, 45.56], [0.68, 3.61, 44.2], [3.26, 0.88, 44.21], [4.57, 5.04, 42.84], [1.97, 2.24, 42.81], [0.67, 0.84, 41.45], [3.27, 3.64, 41.45], [4.57, 2.24, 40.06], [1.97, 5.04, 40.06], [0.67, 3.64, 38.68], [3.27, 0.84, 38.68], [4.57, 5.04, 37.29], [1.97, 2.24, 37.29], [0.67, 0.84, 35.91], [3.27, 3.64, 35.91], [4.55, 2.25, 34.51], [1.99, 5.04, 34.55], [0.67, 3.68, 33.17], [3.26, 0.81, 33.12], [4.69, 5.13, 31.74], [1.85, 2.17, 31.82], [0.52, 1.12, 30.09], [3.39, 3.49, 30.74], [2.27, 4.78, 29.23]], "relaxed_positions_A": [[5.06, 0.71, 7.64], [2.47, 4.9, 7.65], [3.24, 0.98, 7.4], [0.64, 4.63, 7.4], [5.2, 3.69, 8.97], [2.6, 1.91, 8.97], [3.23, 3.76, 9.02], [0.63, 1.84, 9.02], [5.19, 0.92, 10.65], [2.59, 4.68, 10.65], [3.22, 0.95, 10.62], [0.62, 4.65, 10.62], [0.0, 3.73, 12.24], [2.6, 1.87, 12.24], [3.23, 3.73, 12.24], [0.63, 1.87, 12.24], [0.0, 0.93, 13.86], [2.6, 4.66, 13.86], [3.23, 0.93, 13.86], [0.63, 4.66, 13.86], [0.0, 3.73, 15.47], [2.6, 1.87, 15.47], [3.23, 3.73, 15.47], [0.63, 1.87, 15.47], [0.0, 0.93, 17.09], [2.6, 4.66, 17.09], [3.23, 0.93, 17.09], [0.63, 4.66, 17.09], [0.0, 3.73, 18.7], [2.6, 1.87, 18.7], [3.23, 3.73, 18.7], [0.63, 1.87, 18.7], [0.0, 0.93, 20.32], [2.6, 4.66, 20.32], [3.23, 0.93, 20.32], [0.63, 4.66, 20.32], [0.0, 3.73, 21.94], [2.6, 1.87, 21.94], [3.23, 3.73, 21.94], [0.63, 1.87, 21.94], [0.01, 0.91, 23.53], [2.61, 4.68, 23.56], [3.24, 0.94, 23.55], [0.64, 4.65, 23.54], [5.18, 3.66, 25.1], [2.65, 1.89, 25.17], [3.2, 3.78, 25.22], [0.68, 1.83, 25.14], [0.15, 0.85, 26.74], [2.63, 4.69, 26.85], [3.4, 0.98, 26.72], [0.57, 4.55, 26.7], [0.46, 3.57, 28.41], [2.96, 1.35, 28.58], [4.29, 2.3, 29.75], [1.0, 1.68, 28.37], [4.54, 5.09, 48.64], [0.34, 0.51, 46.93], [3.6, 4.01, 46.94], [4.57, 2.26, 45.68], [1.97, 5.06, 45.6], [0.68, 3.63, 44.24], [3.26, 0.89, 44.24], [4.57, 5.06, 42.88], [1.97, 2.26, 42.85], [0.67, 0.86, 41.48], [3.27, 3.66, 41.48], [4.57, 2.26, 40.1], [1.97, 5.06, 40.1], [0.67, 3.66, 38.71], [3.27, 0.86, 38.71], [4.57, 5.06, 37.33], [1.97, 2.26, 37.33], [0.67, 0.86, 35.94], [3.27, 3.66, 35.94], [4.55, 2.27, 34.53], [1.99, 5.06, 34.58], [0.68, 3.7, 33.18], [3.27, 0.82, 33.15], [4.71, 5.16, 31.74], [1.85, 2.17, 31.83], [0.51, 1.15, 30.09], [3.4, 3.5, 30.74], [2.26, 4.78, 29.24]], "largest_force_eV_per_A": 0.022}, "notes_on_the_results": {"warnings": ["Alone, the slab of AlP has states deep in its gap, as a face that isn't fully reconstructed does. Its bare levels, the dipole and the work may therefore be far from a real surface's, and so may the line-up where the crystals hardly bond.", "The joined cell has rearranged, moving an atom of O in ZnO by 2.2 Å, and another search could end elsewhere."]}, "run_times": ["structure search with the learned potential PET-MAD and D3 (84 atoms): 211 s on 16 vCPUs (AMD EPYC).", "r²SCAN+rVV10 potentials and edges of a bulk crystal in our DFT code, 2 runs (2 to 4 atoms): 4 to 12 s each on 16 vCPUs (AMD EPYC).", "HSE06 band edges of a bulk crystal in our DFT code, 2 runs (2 to 4 atoms): 4 to 13 s each on 16 vCPUs (AMD EPYC, Intel Xeon).", "r²SCAN+rVV10 relaxation of a slab in our DFT code, 5 runs (28 to 84 atoms): 21 to 175 s each on 16 vCPUs (AMD EPYC).", "r²SCAN+rVV10 single point of a slab in our DFT code, 5 runs (28 to 84 atoms): 7 to 42 s each on 16 vCPUs (AMD EPYC)."]}